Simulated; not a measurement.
{"subject": "Diffusion of the N interstitial along the Σ13 (510)[001] symmetric tilt boundary of TiN (rock salt)", "series": ["Interstitials diffusing along the Σ13 (510)[001] symmetric tilt boundary of TiN (rock salt), in which the moving element changes", "Diffusion of the N interstitial along grain boundaries of TiN (rock salt), in which the boundary changes"], "method": "Plane-wave PAW r²SCAN, at a cutoff of 510 eV, with no spin–orbit coupling, zero-point energy, tunnelling or entropy. The periodic cell has 232 sites and one defect, 8.5 Å from its images. Its size is fixed, as are the atoms at its second boundary, 13.3 Å away. The perfect crystal's cell has 128 sites, and meshes that are about as dense. A learned potential proposed the defect's forms and the hops between them, some of several atoms at once, within about 4.5 Å of the boundary. An optimiser of ours then relaxed on r²SCAN's forces the forms that might be lowest, and the forms and saddles of the lowest routes, aiming at 0.03 eV/Å, on 4 k-points and with a Gaussian smearing of 0.25 eV. Those runs had no spin. Hops in which atoms pass from site to site in a ring round the cell were left out. Each relaxed hop was traced from end to end, in steps that move no atom by more than about 1 Å, so a short one may have no points but its ends and its top. No frequencies were calculated. Each energy is a single point on 24 k-points, with a search for lower electronic states, extrapolated from a smearing of 0.15 eV. There the program solves a few k-points and interpolates to the rest, and the search's trials take a coarser mesh. The other methods are such single points on r²SCAN's deciding structures, on 24 k-points, scaled to their own volume of TiN: PBEsol (480 eV, lengths × 0.9931) and RPBE (480 eV, lengths × 1.01). Lengths, charges and moments are r²SCAN's. A route is a chain of hops that carries the defect on without end, at least partly along the named direction, and its migration barrier is its highest point over that defect's lowest form. Of the host's atoms only N was sent from site to site, so forms and routes with antisites weren't sought, though any that turned up count. They could raise or lower the barrier. The clean boundary has the crystal's composition, and a strongly bound defect may mean that a real one doesn't. Each migration barrier counts from the lowest state in its own cell, so where the boundary binds the mover it can have a higher one than the crystal and still carry more.", "known_errors": "In random cases without a gap, a second search, twice as hard and on another potential, changed the easiest direction's value by 0.03 eV on average (2% of the mean value), and by over 0.1 eV in 4 of 32, and the other direction's by 0.02 eV on average (1% of the mean value), and by over 0.1 eV in 3 of 32. In tests, mostly of metals' grain boundaries, a new search in a cell of about twice the area changed the easiest direction's value by 0.15 eV on average (8% of the mean value), and by over 0.1 eV in 7 of 12, and the other direction's by 0.13 eV on average (6% of the mean value), and by over 0.1 eV in 3 of 11. One ordered boundary or interface at 0 K isn't a real one, which is more disordered and has many routes.", "lab_check": "Too few measurements could be compared to pass or fail our migration barriers in conducting compounds. The mean error of r²SCAN was 1.56 eV for 3 loosely measured activation energies of guests in films of TiN (205% of their size, with all of ours too high). Such measurements disagree widely, and a film may have open gaps between its grains.", "clean_boundary": {"method": "r²SCAN", "crystal": "rock salt", "sigma": 13, "disorientation_deg": 22.62, "energy_J_m2": 2.165, "excess_volume_A": 1.24, "work_of_separation_J_m2": 1.45, "roomiest_hole_radius_A": 2.83, "roomiest_hole_radius_in_the_bulk_A": 1.83, "repeat_in_coincidence_cells": 1, "found_by": "A search of 475 trials on interatomic potentials, ranked by the learned PET-MAD, varied the grains' slide, the boundary's number of atoms and its repeat, at the crystal's composition. r²SCAN relaxed the lowest candidates, and this is the lowest of those that ended soundly, or the simplest that ties with it."}, "doubts": ["Some of these results are doubtful; see the notes after them."], "in_the_perfect_crystal": [{"defect": "the N interstitial", "searched": {"PET-MAD": {"starts": 35, "forms": 3, "paths": 204}, "r²SCAN": {"forms": 3, "paths": 4, "further_tops_looked_at": 3}}, "forms": [{"form": "A", "N_atom_farthest_off_a_site": {"neighbours_A": {"N": [1.34]}, "next_atom_beyond_those_A": 1.93, "Voronoi_volume_A3": 7.8, "from_the_nearest_N_site_A": 0.67, "Bader_charge_e": -1.05}, "over_the_lowest_form_eV": {"r²SCAN": 0.0}}, {"form": "B", "N_atom_farthest_off_a_site": {"neighbours_A": {"N": [1.34]}, "next_atom_beyond_those_A": 1.93, "Voronoi_volume_A3": 7.8, "from_the_nearest_N_site_A": 0.67, "Bader_charge_e": -1.05}, "over_the_lowest_form_eV": {"r²SCAN": 0.0}}, {"form": "C", "N_atom_farthest_off_a_site": {"neighbours_A": {"Ti": [1.86, 1.86, 1.86, 1.87], "N": [2.14, 2.14, 2.14, 2.14]}, "next_atom_beyond_those_A": 3.5, "Voronoi_volume_A3": 6.8, "from_the_nearest_N_site_A": 1.83, "Bader_charge_e": -1.23}, "host_atoms_well_off_their_sites": 1, "over_the_lowest_form_eV": {"r²SCAN": 0.64}}], "main_hops": [{"hop": 1, "between_forms": ["B", "C"], "atoms_that_move_A": [["N", 1.34]], "N_at_the_top": {"neighbours_A": {"N": [1.69, 2.25, 2.25, 2.25], "Ti": [1.87, 1.87, 1.87, 2.16]}, "next_atom_beyond_those_A": 3.2, "Voronoi_volume_A3": 6.9, "Bader_charge_e": -1.08}, "top_over_its_two_ends_eV": {"r²SCAN": [1.24, 0.6]}, "top_over_the_lowest_form_eV": {"r²SCAN": 1.24}}], "lowest_route_in_any_direction": {"hops_in_a_repeat": 2, "repeat_A": 3.0, "highest_hop": 1, "migration_barrier_eV": {"r²SCAN": 1.24, "PBEsol": 1.22, "RPBE": 1.18}}}], "at_the_boundary": [{"defect": "the N interstitial", "searched": {"PET-MAD": {"starts": 113, "forms": 37, "paths": 381}, "r²SCAN": {"forms": 8, "paths": 8, "further_tops_looked_at": 5}}, "forms": [{"form": "A", "N_atom_farthest_off_a_site": {"height_A": 0.57, "neighbours_A": {"Ti": [1.8, 1.8]}, "next_atom_beyond_those_A": 2.81, "Voronoi_volume_A3": 19.9, "from_the_nearest_N_site_A": 2.63, "Bader_charge_e": -1.28}, "host_atoms_well_off_their_sites": 1, "over_the_lowest_form_eV": {"r²SCAN": 0.0}}, {"form": "B", "N_atom_farthest_off_a_site": {"height_A": 0.13, "neighbours_A": {"Ti": [1.85, 1.87]}, "next_atom_beyond_those_A": 2.64, "Voronoi_volume_A3": 19.3, "from_the_nearest_N_site_A": 2.41, "Bader_charge_e": -1.37}, "host_atoms_well_off_their_sites": 2, "over_the_lowest_form_eV": {"r²SCAN": 0.62}}, {"form": "C", "N_atom_farthest_off_a_site": {"height_A": 0.0, "neighbours_A": {"Ti": [1.84, 1.84]}, "next_atom_beyond_those_A": 2.57, "Voronoi_volume_A3": 19.6, "from_the_nearest_N_site_A": 2.35, "Bader_charge_e": -1.36}, "host_atoms_well_off_their_sites": 1, "over_the_lowest_form_eV": {"r²SCAN": 0.69}}, {"form": "D", "N_atom_farthest_off_a_site": {"height_A": 0.08, "neighbours_A": {"Ti": [1.83, 1.95]}, "next_atom_beyond_those_A": 2.23, "Voronoi_volume_A3": 17.3, "from_the_nearest_N_site_A": 2.11, "Bader_charge_e": -1.39}, "host_atoms_well_off_their_sites": 2, "over_the_lowest_form_eV": {"r²SCAN": 1.05}}, {"form": "E", "N_atom_farthest_off_a_site": {"height_A": 0.01, "neighbours_A": {"Ti": [1.83, 1.87]}, "next_atom_beyond_those_A": 2.4, "Voronoi_volume_A3": 17.3, "from_the_nearest_N_site_A": 2.12, "Bader_charge_e": -1.36}, "host_atoms_well_off_their_sites": 1, "over_the_lowest_form_eV": {"r²SCAN": 1.05}}, {"form": "F", "N_atom_farthest_off_a_site": {"height_A": 0.0, "neighbours_A": {"Ti": [1.96, 1.97, 2.03, 2.04], "N": [2.3, 2.3, 2.46, 2.46]}, "next_atom_beyond_those_A": 3.31, "Voronoi_volume_A3": 11.2, "from_the_nearest_N_site_A": 1.93, "Bader_charge_e": -1.39}, "host_atoms_well_off_their_sites": 1, "over_the_lowest_form_eV": {"r²SCAN": 1.24}}, {"form": "G", "N_atom_farthest_off_a_site": {"height_A": 0.01, "neighbours_A": {"Ti": [1.91, 1.91]}, "next_atom_beyond_those_A": 2.78, "Voronoi_volume_A3": 17.8, "from_the_nearest_N_site_A": 2.71, "Bader_charge_e": -1.42}, "host_atoms_well_off_their_sites": 3, "over_the_lowest_form_eV": {"r²SCAN": 1.32}}], "main_hops": [{"hop": 1, "between_forms": ["E", "C"], "atoms_that_move_A": [["N", 1.08]], "N_at_the_top": {"height_A": 0.01, "neighbours_A": {"Ti": [1.83, 1.87]}, "next_atom_beyond_those_A": 2.4, "Voronoi_volume_A3": 17.3, "Bader_charge_e": -1.36}, "top": "Its higher end, as no barrier was found between the two.", "top_over_its_two_ends_eV": {"r²SCAN": [0.0, 0.36]}, "top_over_the_lowest_form_eV": {"r²SCAN": 1.05}}, {"hop": 2, "between_forms": ["E", "C"], "atoms_that_move_A": [["N", 1.92]], "N_at_the_top": {"height_A": 0.15, "neighbours_A": {"Ti": [1.83, 2.1, 2.17], "N": [2.36]}, "next_atom_beyond_those_A": 2.64, "Voronoi_volume_A3": 16.1, "Bader_charge_e": -1.42}, "top_over_its_two_ends_eV": {"r²SCAN": [0.05, 0.41]}, "top_over_the_lowest_form_eV": {"r²SCAN": 1.1}}, {"hop": 3, "between_forms": ["C", "D"], "atoms_that_move_A": [["Ti", 0.98]], "Ti_at_the_top": {"height_A": 1.48, "neighbours_A": {"N": [2.06, 2.13, 2.16, 2.18, 2.22, 2.27]}, "next_atom_beyond_those_A": 2.73, "Voronoi_volume_A3": 10.9, "Bader_charge_e": 1.91}, "top": "A saddle that converged only to 0.13 eV/Å.", "top_over_its_two_ends_eV": {"r²SCAN": [0.41, 0.05]}, "top_over_the_lowest_form_eV": {"r²SCAN": 1.1}}, {"hop": 4, "between_forms": ["D", "F"], "atoms_that_move_A": [["N", 2.39], ["Ti", 0.85]], "N_at_the_top": {"height_A": 0.14, "neighbours_A": {"Ti": [1.8, 1.98], "N": [2.17]}, "next_atom_beyond_those_A": 2.45, "Voronoi_volume_A3": 14.1, "Bader_charge_e": -1.34}, "top_over_its_two_ends_eV": {"r²SCAN": [0.78, 0.58]}, "top_over_the_lowest_form_eV": {"r²SCAN": 1.82}}, {"hop": 5, "between_forms": ["B", "C"], "atoms_that_move_A": [["N", 1.4]], "N_at_the_top": {"height_A": 0.46, "neighbours_A": {"Ti": [1.79]}, "next_atom_beyond_those_A": 2.26, "Voronoi_volume_A3": 20.6, "Bader_charge_e": -1.32}, "top_over_its_two_ends_eV": {"r²SCAN": [1.21, 1.15]}, "top_over_the_lowest_form_eV": {"r²SCAN": 1.84}}, {"hop": 6, "between_forms": ["A", "F"], "atoms_that_move_A": [["N", 3.04], ["N", 2.92], ["N", 2.33]], "N_at_the_top": {"height_A": 0.81, "neighbours_A": {"Ti": [1.9, 2.0, 2.05, 2.26], "N": [2.48]}, "next_atom_beyond_those_A": 2.76, "Voronoi_volume_A3": 14.5, "Bader_charge_e": -1.61, "moment_muB": 0.0}, "top_over_its_two_ends_eV": {"r²SCAN": [4.3, 3.06]}, "top_over_the_lowest_form_eV": {"r²SCAN": 4.3}}], "lowest_route_along_[001]": {"hops_in_a_repeat": 4, "repeat_A": {"[001]": 4.23, "[1-50]": 0.0}, "highest_hop": 2, "migration_barrier_eV": {"r²SCAN": 1.1, "PBEsol": 0.96, "RPBE": 1.16}}, "lowest_route_along_[1-50]": {"hops_in_a_repeat": 5, "repeat_A": {"[001]": 4.23, "[1-50]": 10.79}, "highest_hop": 6, "migration_barrier_eV": {"r²SCAN": 4.3, "PBEsol": 4.06, "RPBE": 3.84}}}], "result": {"in the perfect crystal": {"migration_barrier_eV": {"r²SCAN": 1.24, "PBEsol": 1.22, "RPBE": 1.18}}, "along [001]": {"migration_barrier_eV": {"r²SCAN": 1.1, "PBEsol": 0.96, "RPBE": 1.16}}, "along [1-50]": {"migration_barrier_eV": {"r²SCAN": 4.3, "PBEsol": 4.06, "RPBE": 3.84}}, "segregation_energy_eV_negative_if_bound": {"r²SCAN": -4.88, "PBEsol": -4.3, "RPBE": -4.33}, "easiest_top_over_the_lowest_state_in_the_perfect_crystal_eV": {"r²SCAN": -3.78, "PBEsol": -3.34, "RPBE": -3.17}, "easiest_direction_less_the_perfect_crystal_eV": {"r²SCAN": -0.14, "PBEsol": -0.26, "RPBE": -0.02}, "agreement": "In r²SCAN and PBEsol the migration barrier is lower along the boundary. In RPBE the difference is within 0.05 eV of zero. They span 0.24 eV, or 92% of the largest.", "with_the_segregation_energy_counted": {"about": "That difference plus the segregation energy is the change in the activation energy of the flux that this defect carries, while it's dilute and in equilibrium with the perfect crystal. A strongly bound one soon fills its sites, and then gains less. Another defect may carry more.", "easiest_direction_less_the_perfect_crystal_eV": {"r²SCAN": -5.02, "PBEsol": -4.56, "RPBE": -4.35}, "agreement": "The methods agree on the sign. In r²SCAN, PBEsol and RPBE that flux has a lower activation energy along the boundary. They span 0.67 eV, or 13% of the largest."}, "log10_rates": {"about": "The common logarithm of (kT/h) exp(−E/kT), per second, with that migration barrier as E. The prefactor is assumed, and entropies and correlation are left out, so it may be off by a few powers of ten. It's for a defect that is already there.", "at_100_C": {"easiest direction": {"r²SCAN": -2.0, "PBEsol": -0.1, "RPBE": -2.8, "spread": 2.7}, "perfect crystal": {"r²SCAN": -3.9, "PBEsol": -3.6, "RPBE": -3.0, "spread": 0.9}}, "at_400_C": {"easiest direction": {"r²SCAN": 4.9, "PBEsol": 6.0, "RPBE": 4.5, "spread": 1.5}, "perfect crystal": {"r²SCAN": 3.9, "PBEsol": 4.0, "RPBE": 4.3, "spread": 0.4}}}}, "structures": {"of": "the N interstitial, at the boundary, relaxed in r²SCAN", "cell_A": [[8.4644, 0.0, 0.0], [4.2322, 10.79, 0.0], [0.0, 0.0, 26.5496]], "boundary_at_z_A": 13.27, "symbols": "Ti Ti Ti Ti Ti Ti Ti Ti Ti Ti Ti Ti N N N N N N N N N N N N Ti Ti Ti Ti Ti Ti Ti Ti Ti Ti Ti Ti Ti Ti Ti Ti Ti Ti Ti Ti Ti Ti Ti Ti Ti Ti Ti Ti Ti Ti Ti Ti Ti Ti Ti Ti Ti Ti Ti Ti Ti Ti Ti Ti Ti Ti Ti Ti Ti Ti Ti Ti Ti Ti Ti Ti Ti Ti Ti Ti Ti Ti Ti Ti Ti Ti Ti Ti Ti Ti Ti Ti Ti Ti Ti Ti Ti Ti Ti Ti Ti Ti Ti Ti Ti Ti Ti Ti Ti Ti Ti Ti Ti Ti Ti Ti Ti Ti Ti Ti Ti Ti Ti Ti N N N N N N N N N N N N N N N N N N N N N N N N N N N N N N N N N N N N N N N N N N N N N N N N N N N N N N N N N N N N N N N N N N N N N N N N N N N N N N N N N N N N N N N N N N N N N N N N N N N N N N N N N", "lowest_form_A": [[3.17, 7.29, 0.97], [1.06, 5.28, 1.25], [3.17, 3.27, 1.74], [1.06, 3.27, 24.81], [3.17, 5.28, 25.3], [1.06, 7.29, 25.58], [7.41, 7.29, 0.97], [5.29, 5.28, 1.25], [7.41, 3.27, 1.74], [5.29, 3.27, 24.81], [7.41, 5.28, 25.3], [5.29, 7.29, 25.58], [1.06, 7.42, 0.96], [3.17, 5.31, 1.12], [1.06, 3.24, 1.57], [3.17, 3.24, 24.98], [1.06, 5.31, 25.43], [3.17, 7.42, 25.59], [5.29, 7.42, 0.96], [7.41, 5.31, 1.12], [5.29, 3.24, 1.57], [7.41, 3.24, 24.98], [5.29, 5.31, 25.43], [7.41, 7.42, 25.59], [1.05, 1.25, 2.18], [3.18, 10.05, 2.61], [1.06, 7.96, 2.87], [3.17, 5.79, 3.34], [1.06, 3.73, 3.73], [3.17, 1.66, 4.18], [1.06, 10.36, 4.61], [3.18, 8.27, 4.96], [1.06, 6.2, 5.36], [3.17, 4.13, 5.77], [1.05, 2.06, 6.19], [3.18, -0.03, 6.58], [1.06, 8.69, 7.08], [3.18, 6.62, 7.51], [1.07, 4.54, 7.92], [3.18, 2.45, 8.31], [1.11, 0.4, 8.65], [3.18, 9.08, 9.1], [1.05, 7.0, 9.54], [3.18, 4.98, 10.01], [1.04, 2.81, 10.41], [3.18, 0.69, 10.98], [1.07, 9.49, 11.06], [3.18, 7.52, 11.52], [1.13, 5.5, 12.05], [3.18, 3.01, 12.42], [1.05, 3.55, 14.26], [3.17, 5.57, 14.38], [1.06, 7.55, 15.0], [3.18, 9.58, 15.47], [1.07, 0.76, 15.89], [3.18, 2.84, 16.17], [1.08, 5.03, 16.62], [3.18, 7.09, 17.01], [1.06, 9.14, 17.44], [3.18, 0.44, 17.89], [1.06, 2.53, 18.24], [3.17, 4.59, 18.67], [1.06, 6.67, 19.04], [3.18, 8.73, 19.46], [1.06, 0.02, 19.92], [3.18, 2.1, 20.36], [1.05, 4.16, 20.78], [3.17, 6.24, 21.19], [1.06, 8.31, 21.59], [3.17, 10.38, 21.94], [1.06, 1.69, 22.39], [3.17, 3.75, 22.81], [1.06, 5.81, 23.22], [3.18, 7.98, 23.68], [1.06, 10.07, 23.94], [3.17, 1.26, 24.36], [5.29, 1.25, 2.18], [7.41, 10.05, 2.61], [5.29, 7.96, 2.87], [7.41, 5.79, 3.33], [5.29, 3.73, 3.73], [7.41, 1.66, 4.16], [5.29, 10.36, 4.61], [7.41, 8.27, 4.96], [5.29, 6.2, 5.36], [7.41, 4.13, 5.78], [5.3, 2.06, 6.19], [7.41, -0.02, 6.63], [5.29, 8.69, 7.08], [7.41, 6.61, 7.5], [5.28, 4.54, 7.92], [7.4, 2.47, 8.32], [5.24, 0.4, 8.65], [7.41, 9.11, 9.08], [5.3, 7.0, 9.54], [7.41, 4.96, 9.95], [5.31, 2.81, 10.41], [7.41, 0.68, 10.65], [5.28, 9.49, 11.06], [7.41, 7.47, 11.53], [5.22, 5.5, 12.05], [7.41, 3.49, 12.32], [5.3, 3.55, 14.26], [7.41, 5.55, 14.51], [5.29, 7.55, 15.0], [7.41, 9.58, 15.45], [5.28, 0.76, 15.89], [7.41, 2.85, 16.16], [5.27, 5.03, 16.62], [7.41, 7.08, 17.0], [5.29, 9.14, 17.44], [7.41, 0.44, 17.88], [5.29, 2.53, 18.24], [7.41, 4.6, 18.63], [5.29, 6.67, 19.04], [7.41, 8.73, 19.46], [5.29, 0.02, 19.92], [7.41, 2.1, 20.36], [5.29, 4.16, 20.78], [7.41, 6.24, 21.19], [5.29, 8.31, 21.59], [7.41, 10.38, 21.94], [5.29, 1.69, 22.39], [7.41, 3.75, 22.82], [5.29, 5.81, 23.22], [7.41, 7.98, 23.68], [5.29, 10.07, 23.94], [7.41, 1.26, 24.36], [3.17, 1.22, 2.02], [1.06, 9.99, 2.49], [3.17, 7.91, 2.92], [1.06, 5.79, 3.29], [3.17, 3.71, 3.69], [1.06, 1.64, 4.13], [3.17, 10.36, 4.57], [1.06, 8.29, 4.99], [3.18, 6.21, 5.41], [1.06, 4.14, 5.82], [3.18, 2.06, 6.23], [1.06, -0.02, 6.64], [3.18, 8.68, 7.04], [1.06, 6.6, 7.46], [3.17, 4.53, 7.9], [1.06, 2.46, 8.28], [3.18, 0.38, 8.69], [1.06, 9.1, 9.13], [3.18, 7.04, 9.58], [1.06, 4.96, 10.01], [3.17, 1.23, 12.7], [1.03, 0.74, 10.72], [3.18, 9.56, 11.26], [1.06, 7.52, 11.7], [3.18, 5.48, 12.17], [1.05, 3.34, 12.34], [3.18, 3.53, 14.32], [1.05, 5.52, 14.39], [3.18, 7.59, 14.84], [1.06, 9.6, 15.3], [3.17, 0.83, 15.8], [1.06, 2.91, 16.2], [3.17, 5.04, 16.57], [1.06, 7.1, 16.96], [3.18, 9.17, 17.41], [1.06, 0.44, 17.85], [3.17, 2.52, 18.28], [1.06, 4.59, 18.68], [3.17, 6.66, 19.09], [1.06, 8.73, 19.5], [3.17, 0.02, 19.92], [1.06, 2.1, 20.32], [3.18, 4.18, 20.74], [1.06, 6.24, 21.14], [3.18, 8.32, 21.56], [1.06, 10.4, 21.98], [3.17, 1.67, 22.42], [1.06, 3.74, 22.85], [3.17, 5.81, 23.26], [1.06, 7.93, 23.63], [3.18, 10.01, 24.06], [1.06, 1.23, 24.53], [7.41, 1.22, 2.02], [5.29, 9.99, 2.49], [7.41, 7.91, 2.92], [5.29, 5.79, 3.29], [7.41, 3.71, 3.7], [5.29, 1.64, 4.13], [7.41, 10.36, 4.55], [5.29, 8.29, 4.99], [7.41, 6.21, 5.41], [5.29, 4.14, 5.82], [7.41, 2.06, 6.23], [5.29, -0.02, 6.64], [7.41, 8.68, 7.03], [5.29, 6.6, 7.46], [7.41, 4.54, 7.87], [5.29, 2.46, 8.28], [7.41, 0.38, 8.7], [5.29, 9.1, 9.13], [7.41, 7.04, 9.57], [5.29, 4.96, 10.01], [7.41, 2.83, 10.37], [5.32, 0.74, 10.72], [7.41, 9.47, 11.18], [5.29, 7.52, 11.7], [7.41, 5.44, 12.14], [5.3, 3.34, 12.34], [7.41, 3.41, 14.25], [5.3, 5.52, 14.39], [7.41, 7.59, 14.83], [5.29, 9.6, 15.3], [7.41, 0.83, 15.77], [5.29, 2.91, 16.2], [7.41, 5.03, 16.56], [5.29, 7.1, 16.96], [7.41, 9.16, 17.4], [5.29, 0.44, 17.85], [7.41, 2.51, 18.27], [5.29, 4.59, 18.68], [7.41, 6.66, 19.09], [5.29, 8.73, 19.5], [7.41, 0.02, 19.91], [5.29, 2.1, 20.32], [7.41, 4.18, 20.74], [5.29, 6.24, 21.14], [7.41, 8.32, 21.56], [5.29, 10.4, 21.98], [7.41, 1.67, 22.42], [5.29, 3.74, 22.85], [7.41, 5.81, 23.26], [5.29, 7.93, 23.63], [7.41, 10.01, 24.06], [5.29, 1.23, 24.53], [3.17, 2.83, 10.36]], "top_of_the_easiest_route_A": [[3.17, 7.29, 0.97], [1.06, 5.28, 1.25], [3.17, 3.27, 1.74], [1.06, 3.27, 24.81], [3.17, 5.28, 25.3], [1.06, 7.29, 25.58], [7.41, 7.29, 0.97], [5.29, 5.28, 1.25], [7.41, 3.27, 1.74], [5.29, 3.27, 24.81], [7.41, 5.28, 25.3], [5.29, 7.29, 25.58], [1.06, 7.42, 0.96], [3.17, 5.31, 1.12], [1.06, 3.24, 1.57], [3.17, 3.24, 24.98], [1.06, 5.31, 25.43], [3.17, 7.42, 25.59], [5.29, 7.42, 0.96], [7.41, 5.31, 1.12], [5.29, 3.24, 1.57], [7.41, 3.24, 24.98], [5.29, 5.31, 25.43], [7.41, 7.42, 25.59], [1.05, 1.26, 2.19], [3.16, 10.07, 2.61], [1.05, 7.98, 2.87], [3.16, 5.81, 3.34], [1.05, 3.75, 3.73], [3.16, 1.69, 4.17], [1.04, 10.38, 4.6], [3.16, 8.31, 4.96], [1.04, 6.24, 5.36], [3.16, 4.16, 5.78], [1.04, 2.1, 6.2], [3.15, 0.02, 6.65], [1.02, 8.73, 7.08], [3.15, 6.65, 7.45], [1.04, 4.61, 7.93], [3.14, 2.53, 8.32], [1.03, 0.42, 8.68], [3.17, 9.1, 9.07], [1.08, 7.09, 9.54], [3.16, 5.07, 9.93], [1.04, 2.86, 10.4], [3.12, 0.74, 10.68], [1.01, 9.58, 11.05], [3.22, 7.74, 11.84], [1.07, 5.58, 12.04], [3.17, 3.55, 12.3], [1.07, 3.5, 14.23], [3.19, 5.49, 14.53], [1.08, 7.51, 15.04], [3.36, 9.52, 14.8], [1.08, 0.71, 15.91], [3.2, 2.78, 16.14], [1.09, 4.97, 16.62], [3.19, 7.08, 17.05], [1.16, 9.1, 17.44], [3.21, 0.4, 17.87], [1.07, 2.48, 18.23], [3.2, 4.54, 18.64], [1.07, 6.63, 19.06], [3.2, 8.68, 19.55], [1.08, -0.01, 19.91], [3.2, 2.06, 20.34], [1.07, 4.13, 20.78], [3.19, 6.21, 21.19], [1.07, 8.28, 21.59], [3.19, 10.36, 21.95], [1.07, 1.67, 22.38], [3.18, 3.73, 22.82], [1.06, 5.79, 23.22], [3.18, 7.98, 23.67], [1.06, 10.06, 23.94], [3.18, 1.25, 24.36], [5.28, 1.26, 2.19], [7.4, 10.07, 2.61], [5.28, 7.98, 2.87], [7.4, 5.81, 3.34], [5.28, 3.75, 3.73], [7.39, 1.69, 4.17], [5.28, 10.38, 4.61], [7.39, 8.31, 4.96], [5.28, 6.24, 5.37], [7.39, 4.16, 5.77], [5.27, 2.1, 6.19], [7.38, 0.03, 6.62], [5.27, 8.73, 7.05], [7.4, 6.67, 7.5], [5.28, 4.59, 7.91], [7.39, 2.55, 8.31], [5.25, 0.46, 8.66], [7.33, 9.14, 9.12], [5.24, 7.1, 9.53], [7.39, 5.03, 9.94], [5.26, 2.84, 10.4], [7.36, 0.79, 10.62], [5.17, 9.59, 11.33], [7.39, 7.55, 11.53], [5.28, 5.54, 12.02], [7.41, 3.54, 12.3], [5.3, 3.5, 14.24], [7.41, 5.52, 14.53], [5.31, 7.51, 15.01], [7.44, 9.51, 15.48], [5.36, 0.67, 15.86], [7.44, 2.82, 16.13], [5.3, 4.98, 16.61], [7.42, 7.04, 17.02], [5.26, 9.09, 17.47], [7.43, 0.34, 17.84], [5.33, 2.48, 18.22], [7.42, 4.57, 18.63], [5.31, 6.63, 19.06], [7.43, 8.69, 19.47], [5.31, -0.02, 19.89], [7.42, 2.06, 20.35], [5.31, 4.13, 20.78], [7.42, 6.2, 21.2], [5.31, 8.28, 21.59], [7.42, 10.36, 21.95], [5.3, 1.67, 22.38], [7.41, 3.73, 22.82], [5.3, 5.78, 23.22], [7.41, 7.97, 23.68], [5.3, 10.06, 23.94], [7.41, 1.25, 24.36], [3.17, 1.23, 2.02], [1.05, 10.01, 2.49], [3.17, 7.93, 2.92], [1.05, 5.81, 3.28], [3.16, 3.73, 3.7], [1.05, 1.67, 4.13], [3.16, 10.4, 4.57], [1.04, 8.32, 4.99], [3.16, 6.24, 5.39], [1.04, 4.18, 5.82], [3.16, 2.1, 6.23], [1.03, 0.02, 6.64], [3.15, 8.73, 7.03], [1.04, 6.66, 7.46], [3.16, 4.59, 7.87], [1.03, 2.51, 8.28], [3.14, 0.44, 8.71], [1.02, 9.16, 9.12], [3.16, 7.11, 9.61], [1.05, 5.04, 10.0], [3.18, 3.36, 14.23], [1.0, 0.82, 10.8], [3.06, 9.63, 11.01], [1.06, 7.62, 11.72], [3.18, 5.55, 12.2], [1.06, 3.42, 12.3], [3.17, 7.48, 14.99], [1.07, 5.47, 14.41], [4.01, 9.21, 13.12], [1.11, 9.54, 15.27], [3.21, 0.76, 15.76], [1.08, 2.85, 16.19], [3.2, 4.98, 16.57], [1.08, 7.05, 16.99], [3.2, 9.1, 17.45], [1.09, 0.39, 17.86], [3.2, 2.46, 18.26], [1.08, 4.55, 18.69], [3.19, 6.62, 19.11], [1.08, 8.69, 19.51], [3.2, -0.02, 19.91], [1.08, 2.07, 20.32], [3.19, 4.14, 20.74], [1.07, 6.21, 21.15], [3.19, 8.29, 21.59], [1.07, 10.37, 21.97], [3.19, 1.65, 22.41], [1.07, 3.72, 22.85], [3.18, 5.78, 23.27], [1.06, 7.91, 23.63], [3.18, 10.0, 24.06], [1.06, 1.22, 24.53], [7.4, 1.23, 2.02], [5.28, 10.01, 2.49], [7.4, 7.93, 2.92], [5.28, 5.81, 3.28], [7.4, 3.74, 3.7], [5.28, 1.67, 4.13], [7.39, 10.4, 4.58], [5.28, 8.32, 4.98], [7.39, 6.24, 5.4], [5.28, 4.18, 5.81], [7.39, 2.1, 6.23], [5.27, 0.02, 6.63], [7.38, 8.73, 7.05], [5.27, 6.66, 7.46], [7.39, 4.6, 7.86], [5.27, 2.52, 8.28], [7.37, 0.44, 8.68], [5.26, 9.17, 9.18], [7.39, 7.1, 9.58], [5.28, 5.03, 9.99], [7.38, 2.92, 10.34], [5.24, 0.83, 10.77], [7.35, 9.6, 11.28], [5.32, 7.51, 11.58], [7.41, 5.51, 12.15], [5.29, 3.41, 12.3], [7.42, 3.37, 14.22], [5.3, 5.48, 14.4], [7.43, 7.55, 14.85], [5.35, 9.54, 15.43], [7.46, 0.74, 15.74], [5.32, 2.85, 16.18], [7.42, 4.98, 16.56], [5.31, 7.05, 16.98], [7.44, 9.12, 17.41], [5.32, 0.39, 17.83], [7.43, 2.46, 18.26], [5.31, 4.54, 18.68], [7.42, 6.62, 19.1], [5.31, 8.69, 19.52], [7.43, -0.02, 19.91], [5.31, 2.07, 20.31], [7.42, 4.14, 20.73], [5.31, 6.21, 21.15], [7.42, 8.29, 21.56], [5.3, 10.37, 21.98], [7.42, 1.65, 22.42], [5.3, 3.71, 22.85], [7.41, 5.79, 23.27], [5.3, 7.91, 23.63], [7.42, 10.0, 24.06], [5.3, 1.22, 24.53], [3.15, 2.91, 10.36]]}, "notes_on_the_results": {"doubts": ["For the N interstitial, at the boundary: its highest hop along [1-50] moves 3 atoms at once, by 8.3 Å in all, in a cell only 8.5 Å wide, so its barrier may depend on that width."]}, "run_times": ["search for forms and paths on the learned potential PET-MAD, 2 runs (129 to 233 atoms): 46 to 10,913 s each on 16 vCPUs (AMD EPYC).", "r²SCAN relaxations of forms, paths and saddles in the DFT code, 17 runs (233 atoms): 317 to 3,985 s each on 16 vCPUs (AMD EPYC, Intel Xeon).", "search for forms and paths on the learned potential PET-MAD, 15 runs (129 to 233 atoms): 2 to 2,817 s each on 8 vCPUs (AMD EPYC, Intel Xeon).", "r²SCAN single point, with a search for lower electronic states, in the DFT code, in which at least one calculation stopped for want of memory, 7 runs: 151 to 310 s each on 16 vCPUs (AMD EPYC, Intel Xeon).", "r²SCAN single point, with a search for lower electronic states, in the DFT code, 16 runs (129 to 233 atoms): 29 to 129 s each on one H100.", "PBEsol stresses of the perfect crystal, for its lattice, in the DFT code (2 atoms): 5 s on 16 vCPUs (AMD EPYC).", "PBEsol single point, with a search for lower electronic states, in the DFT code, 8 runs (129 to 233 atoms): 19 to 47 s each on one H100.", "RPBE stresses of the perfect crystal, for its lattice, in the DFT code (2 atoms): 5 s on 16 vCPUs (AMD EPYC).", "RPBE single point, with a search for lower electronic states, in the DFT code, 8 runs (129 to 233 atoms): 18 to 64 s each on one H100.", "r²SCAN single point, with a search for lower electronic states, in the DFT code (232 atoms): 71 s on one H200.", "r²SCAN relaxations of forms, paths and saddles in the DFT code, 9 runs (129 atoms): 230 to 3,890 s each on 8 vCPUs (Intel Xeon).", "r²SCAN relaxations of forms, paths and saddles in the DFT code, 5 runs (129 atoms): 23 to 41 s each on one H100.", "force constants on the learned potential PET-MAD, from which DFT's optimiser starts, 2 runs (129 atoms): 42 to 43 s each on 8 vCPUs (AMD EPYC 9755).", "r²SCAN single point, with a search for lower electronic states, in the DFT code (128 atoms): 316 s on 16 vCPUs (AMD EPYC).", "PBEsol single point, with a search for lower electronic states, in the DFT code (128 atoms): 151 s on 16 vCPUs (AMD EPYC).", "RPBE single point, with a search for lower electronic states, in the DFT code (128 atoms): 141 s on 16 vCPUs (AMD EPYC)."]}